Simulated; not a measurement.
{"material": "F-43m TmNiSb(110) on Fd-3m La₂Hf₂O₇(110)", "family": "junctions of semiconductors and insulators", "design": {"substrate": "La2Hf2O7", "film": "TmNiSb", "fit": 1}, "method": "One abrupt interface between two stoichiometric slabs in vacuum, at 0 K, with the film strained to the substrate. Indices are on the axes of each space group's standard setting. Each crystal was relaxed beforehand in r²SCAN+rVV10 in VASP. The learned potential PET-MAD ranked its faces and endings, and with D3 chose the arrangement, and but for magnetic metals and some other magnets set the film's thinning and inner displacements and each slab's far face, which DFT holds as they are. r²SCAN+rVV10 in our DFT code (PAW, 480 eV, dipole correction) relaxed up to 6 Å on each side of the interface, and the same atoms of each slab alone, for up to three pairs of endings. The values are those of the pair with the highest work of separation less the cost of its two cuts, which is the potential's less what the bare slabs gain in DFT. Band edges are those of the unstrained bulk crystals in HSE06, plus any spin–orbit shift from r²SCAN in VASP, lined up by the atoms' potentials in each slab's middle, and followed to the interface along any field there.", "check_against_measurements": {"summary": "The valence offsets were compared with published measurements on 103 pairs, whatever face was measured, and the conduction offsets on 40, many of them derived from measured gaps. They were 0.91 and 0.93 eV off (root mean square). Half of the valence offsets were within 0.38 eV, but 19 missed by over 1 eV, and the worst by 3.9 eV. Sorted afterwards, those with a face that is said to be made neutral by a partly filled plane, or with a warning of a field, did no better than predicting no change, and those with a gap of over 6 eV were about 1.2 eV off. The work and the dipole are unchecked. About a fifth of the library was added after this comparison: most of its magnets, ordered alloys and semimetals, every crystal of over 24 atoms, and those with Pr, Nd or a noble gas.", "properties": {"valence offset": {"bar": "missed, with a mean error in a change of 0.92 eV, against a bar of 0.35 and 1.76 for predicting no change", "least_change_taken_as_resolved": "0.95 eV"}, "conduction offset": {"bar": "missed, with a mean error in a change of 0.70 eV, against a bar of 0.35 and 1.42 for predicting no change", "least_change_taken_as_resolved": "0.95 eV"}}}, "known_limit": "Where our DFT code holds a lanthanide's 4f shell in the core, it uses pslibrary's PAW files with an added f projector. That projector was set by agreement with VASP, so a repeat in VASP isn't wholly independent. Our DFT code often warns that a k-mesh, which is shifted off Γ, lacks the crystal's symmetry. For 107 bulk crystals with that warning, the HSE06 gaps were within 0.1 eV of VASP's. Its effect on the slabs is untested.", "warnings": ["The 4f electrons of Tm are held in the core, as for a trivalent atom, by pslibrary's PAW files with an added f projector that was set by agreement with VASP.", "Nothing tests how far the two crystals would react in time, or whether this interface could be grown. Other faces, endings or oxygen contents can give very different values."], "caution": "Some of these results are doubtful; see the notes after them.", "substrate": {"formula": "La2Hf2O7", "space_group": "Fd-3m", "lattice_lengths_A": [10.736, 10.736, 10.736], "face": "(110)", "cells_in_the_ending": 1, "outer_planes_before_relaxing": "O₂, LaHf at 0.3 Å, O₂ at 0.7 Å, La₂Hf₂O₆ at 2.2 Å (the cut goes through a plane of O₄, and leaves it partly filled, with O₂)", "on_the_relaxed_bare_face": "each element's outermost atom lies at a depth of 0.0 Å for O, 0.2 Å for La and 0.3 Å for Hf", "hse06_gap_eV": 5.9, "r2scan_rvv10_gap_without_spin_orbit_coupling_eV": 4.76, "spin_orbit_coupling_included": true, "bare_ionisation_energy_eV": 6.66, "bare_electron_affinity_eV": 0.76}, "film": {"formula": "TmNiSb", "space_group": "F-43m", "lattice_lengths_A": [6.233, 6.233, 6.233], "face": "(110)", "cells_in_the_ending": 1, "outer_planes_before_relaxing": "TmNiSb, TmNiSb at 2.2 Å", "on_the_relaxed_bare_face": "each element's outermost atom lies at a depth of 0.0 Å for Sb, 0.1 Å for Tm and 0.3 Å for Ni", "note": "The lattice lengths are the unstrained crystal's, and the bare levels the strained film's.", "hse06_gap_eV": 0.38, "r2scan_rvv10_gap_without_spin_orbit_coupling_eV": 0.36, "spin_orbit_coupling_included": true, "bare_ionisation_energy_eV": 3.89, "bare_electron_affinity_eV": 3.51}, "fit": "3 cells of TmNiSb(110) on 1 of La₂Hf₂O₇(110), with [1-1-2] along [1-10], in 81.5 Å² and 200 atoms; the film is strained by −0.6% and −0.6% in the plane and +0.5% along its normal", "values": {"valence_offset_eV": 4.36, "conduction_offset_eV": -1.16, "work_of_separation_J_per_m2": 0.95, "shortest_distance_across_A": 1.98, "interface_dipole_eV": 1.59, "alignment": "straddling (type I), with the lower conduction edge in TmNiSb and the higher valence edge in TmNiSb"}, "standard_errors": {}, "definitions": {"valence_offset_eV": "The film's valence edge less the substrate's.", "conduction_offset_eV": "The film's conduction edge less the substrate's.", "work_of_separation_J_per_m2": "The energy to part the interface into two relaxed slabs, with the film still strained.", "shortest_distance_across_A": "The shortest distance between an atom of the substrate and one of the film.", "interface_dipole_eV": "How far joining raises the film's levels against the substrate's, from where a common vacuum level puts them."}, "search": ["the learned potential PET-MAD, with D3's dispersion, relaxed 32 placings, and has a work of separation of 0.95 J/m² for this one", "La₂Hf₂O₇ ends, before relaxing and in one cell of its face, in O₂, LaHf at 0.3 Å, O₂ at 0.7 Å, La₂Hf₂O₆ at 2.2 Å (the cut goes through a plane of O₄, and leaves it partly filled, with O₂)", "TmNiSb ends, before relaxing and in one cell of its face, in TmNiSb, TmNiSb at 2.2 Å", "the potential has no spin, and was given Y in place of Tm"], "other_endings": [], "bonding": "shortest distance across 1.98 Å (Ni–O, the film's atom first); contacts within 1.17 times their covalent radii and 0.7 Å of both atoms' shortest: Ni–O 1.2 per nm² at 1.98 Å, Tm–O 4.9 per nm² at 2.16–2.56 Å, Sb–La 2.5 per nm² at 2.97–3.64 Å, Ni–La 1.2 per nm² at 3.55 Å", "structure": {"cell_A": [[7.592, 0.0, 0.0], [0.0, 10.736, 0.0], [0.0, 0.0, 56.0]], "symbols": "O O La Hf O O La La Hf Hf O O O O O O O O O O La La Hf Hf O O O O La La Hf Hf O O O O O O O O O O La La Hf Hf O O O O La La Hf Hf O O O O O O O O O O La La Hf Hf O O O O La La Hf Hf O O O O O O O O O O La La Hf Hf O O O O La La Hf Hf O O O O O O O O La Hf O O Tm Ni Sb Tm Ni Sb Tm Ni Sb Tm Ni Sb Tm Ni Sb Tm Ni Sb Tm Ni Sb Tm Ni Sb Tm Ni Sb Tm Ni Sb Tm Ni Sb Tm Ni Sb Tm Ni Sb Tm Ni Sb Tm Ni Sb Tm Ni Sb Tm Ni Sb Tm Ni Sb Tm Ni Sb Tm Ni Sb Tm Ni Sb Tm Ni Sb Tm Ni Sb Tm Ni Sb Tm Ni Sb Tm Ni Sb Tm Ni Sb Tm Ni Sb Tm Ni Sb Tm Ni Sb", "substrate_atoms": 110, "positions_from_the_learned_potential_A": [[5.9, 8.11, 7.04], [1.69, 8.11, 7.03], [3.79, 9.57, 7.24], [7.59, 9.23, 7.38], [1.48, 0.01, 7.59], [6.12, 0.01, 7.59], [1.92, 6.7, 9.01], [5.67, 6.7, 9.0], [1.8, 1.2, 9.2], [5.79, 1.2, 9.2], [3.79, 8.3, 9.06], [0.0, 5.51, 9.14], [0.0, 2.12, 9.13], [3.8, 0.72, 8.87], [0.0, 8.55, 9.19], [3.8, 5.18, 9.11], [1.58, 10.7, 10.7], [2.26, 2.7, 10.56], [5.34, 2.7, 10.56], [6.01, 10.7, 10.7], [7.59, 4.04, 10.86], [3.8, 9.26, 11.1], [7.59, 9.32, 11.09], [3.79, 4.1, 10.89], [6.01, 8.07, 11.37], [5.35, 5.36, 11.38], [2.24, 5.36, 11.38], [1.58, 8.07, 11.37], [5.69, 1.34, 12.91], [1.9, 1.34, 12.91], [5.69, 6.71, 12.91], [1.9, 6.71, 12.91], [7.59, 2.68, 12.91], [3.8, 10.74, 12.91], [3.8, 7.57, 12.91], [0.0, 5.85, 12.91], [3.8, 3.16, 12.91], [0.0, 10.26, 12.91], [5.35, 5.37, 14.46], [6.03, 8.05, 14.46], [1.56, 8.05, 14.46], [2.24, 5.37, 14.46], [3.8, 9.39, 14.8], [0.0, 4.03, 14.8], [3.8, 4.03, 14.8], [0.0, 9.39, 14.8], [2.24, 2.68, 15.14], [1.56, 10.74, 15.14], [6.03, 10.74, 15.14], [5.35, 2.68, 15.14], [1.9, 6.71, 16.7], [5.69, 6.71, 16.7], [1.9, 1.34, 16.7], [5.69, 1.34, 16.7], [3.8, 8.05, 16.7], [0.0, 5.37, 16.7], [0.0, 2.2, 16.7], [3.8, 0.48, 16.7], [0.0, 8.53, 16.7], [3.8, 4.89, 16.7], [1.56, 0.0, 18.26], [2.24, 2.68, 18.26], [5.35, 2.68, 18.26], [6.03, 0.0, 18.26], [0.0, 4.03, 18.6], [3.8, 9.39, 18.6], [0.0, 9.39, 18.6], [3.8, 4.03, 18.6], [6.03, 8.05, 18.94], [5.35, 5.37, 18.94], [2.24, 5.37, 18.94], [1.56, 8.05, 18.94], [5.67, 1.41, 20.43], [1.92, 1.39, 20.42], [5.71, 6.68, 20.46], [1.88, 6.68, 20.47], [7.59, 2.69, 20.53], [3.8, 10.73, 20.53], [3.79, 7.55, 20.51], [7.59, 5.84, 20.5], [3.84, 3.19, 20.53], [7.59, 10.27, 20.53], [5.37, 5.42, 22.11], [6.04, 8.11, 21.94], [1.56, 8.05, 22.09], [2.27, 5.38, 22.02], [3.85, 9.19, 22.28], [0.01, 4.07, 22.49], [3.82, 4.11, 22.5], [7.58, 9.34, 22.35], [2.22, 2.76, 22.71], [1.63, 10.71, 22.74], [5.99, 10.71, 22.81], [5.38, 2.74, 22.84], [1.93, 6.71, 24.3], [5.64, 6.52, 24.43], [1.86, 1.36, 24.1], [5.8, 1.3, 24.22], [3.96, 8.23, 24.4], [0.03, 5.5, 24.23], [0.03, 2.17, 24.33], [3.82, 1.13, 24.68], [7.35, 8.48, 24.29], [3.76, 5.1, 24.32], [1.57, 0.04, 25.64], [6.07, 0.02, 25.93], [3.67, 9.83, 26.11], [0.17, 9.48, 25.96], [7.47, 9.3, 27.91], [1.67, 8.05, 26.31], [7.48, 3.85, 48.92], [7.38, 1.1, 48.71], [2.42, 5.64, 48.97], [3.65, 3.82, 46.63], [1.09, 4.69, 46.63], [6.18, 5.61, 46.65], [7.44, 3.82, 44.38], [4.91, 4.71, 44.38], [4.91, 2.03, 44.38], [6.18, 0.24, 42.16], [1.11, 4.71, 42.16], [6.17, 5.6, 42.16], [7.44, 3.82, 39.95], [4.91, 4.71, 39.95], [4.91, 2.03, 39.95], [3.65, 3.82, 37.74], [1.11, 4.71, 37.74], [1.11, 2.03, 37.73], [7.44, 3.82, 35.52], [7.44, 1.13, 35.52], [4.91, 2.03, 35.52], [3.65, 3.83, 33.24], [1.1, 4.71, 33.25], [6.18, 5.59, 33.28], [7.44, 3.84, 30.96], [4.86, 4.66, 30.99], [4.93, 2.03, 30.96], [3.72, 3.87, 28.7], [1.06, 4.7, 28.88], [6.25, 5.69, 28.48], [2.42, 0.27, 48.92], [2.32, 8.25, 48.71], [4.95, 2.06, 48.97], [6.18, 0.24, 46.63], [3.62, 1.12, 46.63], [1.12, 2.03, 46.65], [2.38, 0.24, 44.38], [7.44, 1.13, 44.38], [7.44, 9.18, 44.38], [1.11, 7.4, 42.16], [3.64, 1.13, 42.16], [1.11, 2.03, 42.16], [2.38, 0.24, 39.95], [7.44, 1.13, 39.95], [7.44, 9.18, 39.95], [6.18, 0.24, 37.74], [3.64, 1.13, 37.74], [3.64, 9.18, 37.73], [2.38, 0.24, 35.52], [2.38, 8.29, 35.52], [7.44, 9.18, 35.52], [6.17, 0.25, 33.26], [3.64, 1.14, 33.29], [1.09, 2.05, 33.27], [2.34, 0.29, 31.07], [7.4, 1.12, 30.99], [7.45, 9.17, 31.06], [6.29, 0.33, 28.56], [3.6, 1.13, 28.92], [1.22, 2.09, 28.61], [4.95, 7.43, 48.92], [4.85, 4.68, 48.71], [7.48, 9.22, 48.97], [1.12, 7.4, 46.63], [6.15, 8.27, 46.63], [3.65, 9.19, 46.65], [4.91, 7.4, 44.38], [2.38, 8.29, 44.38], [2.38, 5.6, 44.38], [3.65, 3.82, 42.16], [6.17, 8.29, 42.16], [3.64, 9.18, 42.16], [4.91, 7.4, 39.95], [2.38, 8.29, 39.95], [2.38, 5.6, 39.95], [1.11, 7.4, 37.74], [6.17, 8.29, 37.74], [6.17, 5.6, 37.73], [4.91, 7.4, 35.52], [4.91, 4.71, 35.52], [2.38, 5.6, 35.52], [1.12, 7.39, 33.28], [6.18, 8.29, 33.3], [3.64, 9.17, 33.27], [4.97, 7.33, 31.05], [2.36, 8.28, 31.05], [2.37, 5.65, 30.94], [1.23, 7.58, 28.48], [6.12, 8.23, 28.82], [3.78, 9.24, 29.07]], "relaxed_positions_A": [[5.9, 8.11, 7.04], [1.69, 8.11, 7.03], [3.79, 9.57, 7.24], [7.59, 9.23, 7.38], [1.48, 0.01, 7.59], [6.12, 0.01, 7.59], [1.92, 6.7, 9.01], [5.67, 6.7, 9.0], [1.8, 1.2, 9.2], [5.79, 1.2, 9.2], [3.79, 8.3, 9.06], [0.0, 5.51, 9.14], [0.0, 2.12, 9.13], [3.8, 0.72, 8.87], [0.0, 8.55, 9.19], [3.8, 5.18, 9.11], [1.58, 10.7, 10.7], [2.26, 2.7, 10.56], [5.34, 2.7, 10.56], [6.01, 10.7, 10.7], [7.59, 4.04, 10.86], [3.8, 9.26, 11.1], [7.59, 9.32, 11.09], [3.79, 4.1, 10.89], [6.01, 8.07, 11.37], [5.35, 5.36, 11.38], [2.24, 5.36, 11.38], [1.58, 8.07, 11.37], [5.69, 1.34, 12.91], [1.9, 1.34, 12.91], [5.69, 6.71, 12.91], [1.9, 6.71, 12.91], [7.59, 2.68, 12.91], [3.8, 10.74, 12.91], [3.8, 7.57, 12.91], [0.0, 5.85, 12.91], [3.8, 3.16, 12.91], [0.0, 10.26, 12.91], [5.35, 5.37, 14.46], [6.03, 8.05, 14.46], [1.56, 8.05, 14.46], [2.24, 5.37, 14.46], [3.8, 9.39, 14.8], [0.0, 4.03, 14.8], [3.8, 4.03, 14.8], [0.0, 9.39, 14.8], [2.24, 2.68, 15.14], [1.56, 10.74, 15.14], [6.03, 10.74, 15.14], [5.35, 2.68, 15.14], [1.9, 6.71, 16.7], [5.69, 6.71, 16.7], [1.9, 1.34, 16.7], [5.69, 1.34, 16.7], [3.8, 8.05, 16.7], [0.0, 5.37, 16.7], [0.0, 2.2, 16.7], [3.8, 0.48, 16.7], [0.0, 8.53, 16.7], [3.8, 4.89, 16.7], [1.56, 0.0, 18.26], [2.24, 2.68, 18.26], [5.35, 2.68, 18.26], [6.03, 0.0, 18.26], [0.0, 4.03, 18.6], [3.8, 9.39, 18.6], [0.0, 9.39, 18.6], [3.8, 4.03, 18.6], [6.03, 8.05, 18.94], [5.35, 5.37, 18.94], [2.24, 5.37, 18.94], [1.56, 8.05, 18.94], [5.67, 1.4, 20.49], [1.91, 1.38, 20.48], [5.71, 6.67, 20.48], [1.88, 6.68, 20.49], [7.58, 2.7, 20.52], [3.81, 10.71, 20.54], [3.78, 7.54, 20.5], [7.59, 5.84, 20.48], [3.83, 3.19, 20.52], [7.6, 10.29, 20.52], [5.34, 5.39, 22.06], [6.07, 8.19, 21.8], [1.57, 8.05, 22.1], [2.24, 5.39, 22.05], [3.9, 9.14, 22.32], [-0.04, 4.09, 22.51], [3.81, 4.12, 22.51], [7.59, 9.34, 22.37], [2.2, 2.75, 22.67], [1.63, 10.75, 22.7], [6.0, 10.71, 22.85], [5.37, 2.73, 22.82], [1.88, 6.68, 24.32], [5.59, 6.38, 24.9], [1.84, 1.37, 24.1], [5.79, 1.32, 24.25], [3.95, 8.12, 24.41], [-0.05, 5.47, 24.3], [0.02, 2.2, 24.3], [3.8, 1.11, 24.63], [7.33, 8.43, 24.26], [3.74, 5.04, 24.35], [1.51, -0.06, 25.51], [6.09, 0.08, 25.94], [3.65, 9.8, 26.05], [0.1, 9.42, 25.97], [7.64, 9.51, 27.95], [1.62, 8.01, 26.33], [7.55, 3.95, 48.68], [7.45, 1.2, 48.48], [2.49, 5.74, 48.73], [3.72, 3.93, 46.39], [1.16, 4.8, 46.4], [6.25, 5.72, 46.41], [7.51, 3.92, 44.14], [4.98, 4.82, 44.14], [4.98, 2.13, 44.14], [6.25, 0.35, 41.93], [1.18, 4.82, 41.93], [6.24, 5.71, 41.93], [7.51, 3.92, 39.71], [4.98, 4.82, 39.71], [4.98, 2.13, 39.71], [3.72, 3.92, 37.5], [1.18, 4.82, 37.5], [1.18, 2.13, 37.5], [7.51, 3.92, 35.28], [7.51, 1.24, 35.28], [4.98, 2.13, 35.28], [3.71, 3.93, 33.04], [1.18, 4.81, 33.06], [6.25, 5.69, 33.08], [7.52, 3.94, 30.8], [4.95, 4.78, 30.84], [5.01, 2.14, 30.82], [3.71, 3.95, 28.66], [1.14, 4.83, 28.78], [6.26, 5.76, 28.42], [2.49, 0.38, 48.68], [2.39, 8.36, 48.48], [5.02, 2.17, 48.73], [6.25, 0.35, 46.39], [3.69, 1.22, 46.4], [1.19, 2.14, 46.41], [2.45, 0.35, 44.14], [7.51, 1.24, 44.14], [7.51, 9.29, 44.14], [1.19, 7.5, 41.93], [3.71, 1.24, 41.93], [1.18, 2.13, 41.93], [2.45, 0.35, 39.71], [7.51, 1.24, 39.71], [7.51, 9.29, 39.71], [6.25, 0.35, 37.5], [3.71, 1.24, 37.5], [3.71, 9.29, 37.5], [2.45, 0.35, 35.28], [2.45, 8.4, 35.28], [7.51, 9.29, 35.28], [6.24, 0.35, 33.08], [3.71, 1.25, 33.09], [1.16, 2.15, 33.08], [2.4, 0.38, 30.92], [7.45, 1.21, 30.87], [7.5, 9.26, 30.93], [6.33, 0.4, 28.48], [3.65, 1.25, 28.84], [1.23, 2.19, 28.51], [5.02, 7.53, 48.68], [4.92, 4.78, 48.48], [7.55, 9.32, 48.73], [1.19, 7.51, 46.39], [6.22, 8.38, 46.4], [3.72, 9.3, 46.41], [4.98, 7.5, 44.14], [2.45, 8.4, 44.14], [2.45, 5.71, 44.14], [3.72, 3.92, 41.93], [6.24, 8.4, 41.93], [3.71, 9.29, 41.93], [4.98, 7.5, 39.71], [2.45, 8.4, 39.71], [2.45, 5.71, 39.71], [1.19, 7.5, 37.5], [6.24, 8.4, 37.5], [6.24, 5.71, 37.5], [4.98, 7.5, 35.28], [4.98, 4.82, 35.28], [2.45, 5.71, 35.28], [1.19, 7.49, 33.1], [6.25, 8.39, 33.1], [3.71, 9.28, 33.09], [5.04, 7.44, 30.89], [2.43, 8.39, 30.96], [2.45, 5.77, 30.81], [1.25, 7.69, 28.47], [6.18, 8.34, 28.61], [3.82, 9.33, 28.98]], "largest_force_eV_per_A": 0.029}, "notes_on_the_results": {"warnings": ["La₂Hf₂O₇'s bare levels, and so the dipole, are those of its partly filled plane, and may be far from a real surface's. So may the line-up, where the crystals hardly bond.", "The joined cell has rearranged, moving an atom of O in La₂Hf₂O₇ by 2.6 Å, and another search could end elsewhere."]}, "run_times": ["structure search with the learned potential PET-MAD and D3 (200 atoms): 474 s on 16 vCPUs (AMD EPYC).", "r²SCAN+rVV10 potentials and edges of a bulk crystal in our DFT code, 2 runs (3 to 22 atoms): 7 to 9 s each on 16 vCPUs (AMD EPYC).", "HSE06 band edges of a bulk crystal in our DFT code (22 atoms): 20 s on 60 vCPUs (AMD EPYC).", "HSE06 band edges of a bulk crystal in our DFT code (3 atoms): 15 s on 16 vCPUs (AMD EPYC).", "r²SCAN+rVV10 relaxation of a slab in our DFT code, 3 runs (90 to 200 atoms): 123 to 2,151 s each on 16 vCPUs (Intel Xeon).", "r²SCAN+rVV10 single point of a slab in our DFT code, 3 runs (90 to 200 atoms): 53 to 845 s each on 16 vCPUs (AMD EPYC, Intel Xeon)."]}